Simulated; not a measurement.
{"formula": "Sr3AcRhO6", "space_group": "R-3c", "property": "effective masses", "method": {"name": "r²SCAN without spin–orbit coupling or phonons, as the bare bands' conductivity masses, averaged over each edge's carriers at 300 K", "program": "The DFT code and BoltzTraP2 26.3.1"}, "notes": ["A carrier's mass is the harmonic mean over directions.", "The distance to the next band is the least at one k-point, among the states within 0.1 eV of the edge.", "Coordinates of k are in the reciprocal axes of the conventional cell.", "The remaining notes are on the crystal's structure and ground state.", "In our tests on compounds of Rh, Ir, Pd, Pt or Au with oxygen or a halogen, the gap in r²SCAN was typically 30 to 50% narrower than HSE06's, which may itself be too wide."], "caution": "Some of these results are doubtful; see the notes after them.", "values": {"electron_mass_mₑ": 3.8, "electron_masses_by_direction_mₑ": {"in the ab plane": 4.6, "along c": 2.8}, "electron_density_of_states_mass_mₑ": 13, "effective_density_of_conduction_states_at_300_K_per_cm3": 1.2e+21, "conduction_bottom_at": "near k = (0.48, 0.05, 0.25)", "distance_to_the_next_conduction_band_eV": 0.0, "hole_mass_mₑ": 3.5, "hole_masses_by_direction_mₑ": {"in the ab plane": 4.7, "along c": 2.3}, "hole_density_of_states_mass_mₑ": 7.0, "effective_density_of_valence_states_at_300_K_per_cm3": 4.6e+20, "valence_top_at": "zone-boundary point k = (0.5, 0.5, 0)", "distance_to_the_next_valence_band_eV": 0.03}, "structure": {"cell": {"a": 9.835, "c": 11.986}, "sites": [["Sr", "18e", 0.3745, 0, 0.25], ["Rh", "6b", 0, 0, 0], ["Ac", "6a", 0, 0, 0.25], ["O", "36f", 0.0294, 0.1886, 0.3985]], "relaxed_in": "r²SCAN", "starting_structure": "a guess, made by putting other elements into another crystal's structure, and relaxing or resizing it with learned potentials"}, "ground_state": {"method": "r²SCAN", "program": "dft", "energy_above_hull_meV_per_atom": 36, "magnetic_order": "none"}, "notes_on_the_results": {"notes": ["HSE06 puts the conduction bottom near k = (0.25, 0.25, 0), so the electrons' masses may differ from these."], "on_the_method": {"known_error": "We have no test on bands as narrow as its electrons' and holes', whose masses depend strongly on the functional, and whose real carriers often hop as small polarons."}}, "run_times": {"this_property": ["r²SCAN single point with band energies, 5 runs (22 atoms, 32 k-points): from 13 s (bands at 28 k-points) to 93 s (bands at 320 k-points) on 16 vCPUs (Intel Xeon), summing to 4.8 min.", "r²SCAN single point with band energies, 2 runs (22 atoms, 32 k-points): 26 s (bands at 1 k-point) and 45 s (bands at 14 k-points) on 4 vCPUs (Intel Xeon).", "BoltzTraP2, band interpolation and Boltzmann transport (22 atoms, 9 bands, 439 irreducible k-points): 19 s on 4 vCPUs (AMD EPYC).", "Together these used 83 vCPU-minutes."]}}